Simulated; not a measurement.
{"formula": "RaRh4O8", "space_group": "R-3m", "property": "plasma frequency and Fermi velocity", "method": {"name": "r²SCAN", "program": "The DFT code and BoltzTraP2 26.3.1", "known_error": "In our tests on 28 metals, its plasma frequencies missed the measured ones by 13% in the median and were mostly too high, most of all in the magnets Fe and FeSn, at 1.7 and 2.6 times the measured."}, "notes": ["BoltzTraP2 interpolated the bands from 6000 irreducible k-points. The sums over the Fermi surface are at 300 K, without spin–orbit coupling. The plasma frequency is Drude's, unscreened. All electrons are taken to have one mean free path λ, which isn't calculated. Correlations that make electrons heavier are left out.", "The remaining notes are on the crystal's structure and ground state.", "Nearly all the compounds of Ra from which the hull is built are copies of like elements' compounds, so a missing competing phase is likelier than usual."], "caution": "Some of these results are doubtful; see the notes after them.", "structure": {"cell": {"a": 6.135, "c": 18.862}, "sites": [["Ra", "3a", 0, 0, 0], ["Rh", "3b", 0, 0, 0.5], ["Rh", "9d", 0.5, 0, 0.5], ["O", "6c", 0, 0, 0.2155], ["O", "18h", 0.1658, 0.8342, 0.5524]], "relaxed_in": "r²SCAN", "starting_structure": "a guess, made by putting other elements into another crystal's structure, with its cell estimated from like compounds, by learned potentials and a fit to DFT's volumes"}, "values": {"plasma_frequency_eV": 1.52, "rms_fermi_velocity_1e5_m_per_s": 1.8, "resistivity_times_mean_free_path_1e-16_ohm_m2": 41.3, "lowest_plasma_frequency_eV": 0.18, "highest_plasma_frequency_eV": 1.86, "resistivity_times_mean_free_path_along_best_axis_1e-16_ohm_m2": 27.8, "resistivity_times_mean_free_path_along_worst_axis_1e-16_ohm_m2": null}, "ground_state": {"method": "r²SCAN", "program": "dft", "energy_above_hull_meV_per_atom": 57, "magnetic_order": "none"}, "notes_on_the_results": {"notes": ["The plasma frequency is 1.86 eV in the ab plane and 0.18 along c, with a root mean square of 1.52. On their own k-mesh, these sums have 0.43 states per eV and atom at the Fermi level.", "The resistivity times λ is 27.8 × 10⁻¹⁶ Ω m² in the ab plane and 1700 along c, with a harmonic mean of 41.3. A product of over 999 isn't given as a value, since it is only rough, and the k-mesh's noise can make it far too low.", "A plasma frequency under 0.2 eV may be mostly the k-mesh's noise."]}, "run_times": {"this_property": ["r²SCAN single point with band energies, 15 runs (13 atoms, 245 k-points): from 7 s (bands at 146 k-points) to 1.7 min (bands at 1,500 k-points) on 16 vCPUs, summing to 11 min.", "BoltzTraP2, band interpolation and Boltzmann transport, 5 runs (13 atoms, 8 bands): from 4 s (49 irreducible k-points) to 34 s (2,000 irreducible k-points) on 4 vCPUs (AMD EPYC), summing to 55 s.", "BoltzTraP2, band interpolation and Boltzmann transport (13 atoms, 8 bands, 6,000 irreducible k-points): 2.0 min on 32 vCPUs (AMD EPYC).", "Together these used 4.1 vCPU-hours."]}}